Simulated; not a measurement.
{"material": "P6₃/mmc Pm(0001) on Cm ScAl₃N₄(010) [wurtzite (11-20)]", "family": "metals on semiconductors and insulators", "design": {"substrate": "ScAl3N4", "film": "Pm", "fit": 1}, "method": "One abrupt interface between two stoichiometric slabs in vacuum, at 0 K, with the film strained to the substrate. Indices are on the axes of each space group's standard setting. Each crystal was relaxed beforehand in r²SCAN+rVV10 in VASP. The learned potential PET-MAD ranked its faces and endings, and with D3 chose the arrangement, and but for magnetic metals and some other magnets set the film's thinning and inner displacements and each slab's far face, which DFT holds as they are. r²SCAN+rVV10 in our DFT code (PAW, 480 eV, dipole correction) relaxed up to 6 Å on each side of the interface, and the same atoms of each slab alone, for up to three pairs of endings. The values are those of the pair with the highest work of separation less the cost of its two cuts, which is the potential's less what the bare slabs gain in DFT. Band edges are those of the unstrained bulk crystals in HSE06, plus any spin–orbit shift from r²SCAN in VASP, lined up by the atoms' potentials in each slab's middle, and followed to the interface along any field there.", "check_against_measurements": {"summary": "The barriers were compared with published measurements on 249 pairs, whatever face was measured and with a pair's two barriers related by its measured gap, and were 0.45 eV off for electrons and 0.53 for holes (root mean square), with the largest misses on wide gaps. Their differences between two substrates under one metal beat predicting none, though for electrons only narrowly without the gaps of over 5 eV, but those between two metals on one substrate didn't: they were 0.44 eV off against 0.38, though 70% of those measured at 0.2 eV or more had the right sign. The works were compared with those of 62 pairs, mostly from liquid drops on ceramics or glass and then raised by 28% (the median by which the solid metals' calculated surface energies exceed their liquids' measured surface tensions), and were 0.76 J/m² too high on average, most of all on nitrides, SiC and diamond, and their differences were worse than predicting none (1.04 against 0.54 J/m²). The dipole is unchecked. Where two metals' barriers were calculated to differ by 0.65 eV or more, the measured difference was typically a third of that, so a ranking of metals is the calculation's, and may not hold in real contacts. The 25 electron barriers that were calculated at 0.6 eV or less, with 1.5 eV or more for holes, were 0.5 eV too low on average. About a fifth of the library was added after this comparison: most of its magnets, ordered alloys and semimetals, every crystal of over 24 atoms, and those with Pr, Nd or a noble gas. Eleven electron barriers with those metals, seven of them Cr's, were then 0.77 eV off, or 0.43 without Cr on BN, which was 2.2 eV too low. Three more were stopped unfinished.", "properties": {"electron barrier": {"bar": "missed, with an error in a change of substrate of 0.63 eV, against a bar of 0.40 and 1.31 for predicting no change", "least_change_taken_as_resolved": "0.65 eV"}, "hole barrier": {"bar": "missed, with an error in a change of substrate of 0.80 eV, against a bar of 0.40 and 1.71 for predicting no change", "least_change_taken_as_resolved": "0.8 eV"}}, "failed": {"a barrier's change between two metals on one substrate": "an error of 0.44 eV, against a bar of 0.40 and 0.38 for predicting no change", "work of separation": "an error in a change of 1.04 J/m², against a bar of 0.45 and 0.54 for predicting no change"}}, "known_limit": "Against measurements of liquid metals on crystals with a gap, this method's works of separation did worse than predicting no change. They are those of ideal, clean faces, and can be many times the measured ones, above all on diamond, SiC and nitrides. Our DFT code often warns that a k-mesh, which is shifted off Γ, lacks the crystal's symmetry. For 107 bulk crystals with that warning, the HSE06 gaps were within 0.1 eV of VASP's. Its effect on the slabs is untested.", "warnings": ["The 4f electrons of Pm are held in the core, as for a trivalent atom, by pslibrary's PAW files with an added f projector that was set by agreement with VASP.", "ScAl₃N₄ is a small ordered cell, which stands for a crystal whose mixed atoms are usually disordered. Its gap and band edges may differ from a random one's by a few tenths of an eV.", "Nothing tests how far the two crystals would react in time, or whether this interface could be grown. Other faces, endings or oxygen contents can give very different values."], "caution": "Some of these results are doubtful; see the notes after them.", "substrate": {"formula": "ScAl3N4", "space_group": "Cm", "lattice_lengths_A": [11.554, 3.202, 5.592], "face": "(010)", "cells_in_the_ending": 1, "outer_planes_before_relaxing": "ScAl₃N₄, ScAl₃N₄ at 1.6 Å", "on_the_relaxed_bare_face": "each element's outermost atom lies at a depth of 0.0 Å for Sc, 0.1 Å for N and 0.4 Å for Al", "hse06_gap_eV": 5.04, "r2scan_rvv10_gap_without_spin_orbit_coupling_eV": 4.23, "spin_orbit_coupling_included": false, "bare_ionisation_energy_eV": 6.02, "bare_electron_affinity_eV": 0.98}, "film": {"formula": "Pm", "space_group": "P6_3/mmc", "lattice_lengths_A": [3.66, 3.66, 11.747], "face": "(0001)", "cells_in_the_ending": 1, "outer_planes_before_relaxing": "Pm, Pm at 2.9 Å", "note": "The lattice lengths are the unstrained crystal's, and the bare levels the strained film's.", "bare_work_function_eV": 3.31}, "fit": "14 cells of Pm(0001) on 3 of ScAl₃N₄(010), with [5-4-10] along [101], in 169.6 Å² and 344 atoms; the film is strained by +4.4% and +0.0% in the plane and −2.3% along its normal", "values": {"electron_barrier_eV": 2.06, "hole_barrier_eV": 2.98, "work_of_separation_J_per_m2": 2.01, "shortest_distance_across_A": 2.26, "interface_dipole_eV": 0.27}, "standard_errors": {}, "definitions": {"electron_barrier_eV": "The substrate's conduction edge less the Fermi level.", "hole_barrier_eV": "The Fermi level less the substrate's valence edge.", "work_of_separation_J_per_m2": "The energy to part the interface into two relaxed slabs, with the film still strained.", "shortest_distance_across_A": "The shortest distance between an atom of the substrate and one of the film.", "interface_dipole_eV": "How far joining raises the film's levels against the substrate's, from where a common vacuum level puts them."}, "search": ["the learned potential PET-MAD, with D3's dispersion, relaxed 32 placings, and has a work of separation of 2.02 J/m² for this one", "ScAl₃N₄ ends, before relaxing and in one cell of its face, in ScAl₃N₄, ScAl₃N₄ at 1.6 Å", "Pm ends, before relaxing and in one cell of its face, in Pm, Pm at 2.9 Å", "ScAl₃N₄'s indices are on its ordered cell's axes, and its (010) is the (11-20) face of its parent wurtzite", "the potential has no spin, and was given La in place of Pm"], "other_endings": [], "bonding": "shortest distance across 2.26 Å (Pm–N, the film's atom first); contacts within 1.17 times their covalent radii and 0.7 Å of both atoms' shortest: Pm–N 9.4 per nm² at 2.26–2.96 Å, Pm–Al 5.3 per nm² at 2.79–3.25 Å, Pm–Sc 0.6 per nm² at 3.45 Å", "structure": {"cell_A": [[0.0, 10.111, 0.0], [-16.776, 0.0, 0.0], [0.0, 0.0, 43.2]], "symbols": "Sc Al Al Al N N N N Sc Al Al Al N N N N Sc Al Al Al N N N N Sc Al Al Al N N N N Sc Al Al Al N N N N Sc Al Al Al N N N N Sc Al Al Al N N N N Sc Al Al Al N N N N Sc Al Al Al N N N N Sc Al Al Al N N N N Sc Al Al Al N N N N Sc Al Al Al N N N N Sc Al Al Al N N N N Sc Al Al Al N N N N Sc Al Al Al N N N N Sc Al Al Al N N N N Sc Al Al Al N N N N Sc Al Al Al N N N N Sc Al Al Al N N N N Sc Al Al Al N N N N Sc Al Al Al N N N N Sc Al Al Al N N N N Sc Al Al Al N N N N Sc Al Al Al N N N N Sc Al Al Al N N N N Sc Al Al Al N N N N Sc Al Al Al N N N N Sc Al Al Al N N N N Sc Al Al Al N N N N Sc Al Al Al N N N N Sc Al Al Al N N N N Sc Al Al Al N N N N Sc Al Al Al N N N N Sc Al Al Al N N N N Sc Al Al Al N N N N Sc Al Al Al N N N N Pm Pm Pm Pm Pm Pm Pm Pm Pm Pm Pm Pm Pm Pm Pm Pm Pm Pm Pm Pm Pm Pm Pm Pm Pm Pm Pm Pm Pm Pm Pm Pm Pm Pm Pm Pm Pm Pm Pm Pm Pm Pm Pm Pm Pm Pm Pm Pm Pm Pm Pm Pm Pm Pm Pm Pm", "substrate_atoms": 288, "positions_from_the_learned_potential_A": [[-8.47, 4.99, 7.2], [-6.7, 2.71, 7.78], [-8.17, 0.13, 7.65], [-6.78, 7.66, 7.68], [-6.54, 4.47, 7.48], [-8.33, 1.93, 7.56], [-6.63, 9.41, 7.28], [-8.4, 6.93, 7.56], [-11.16, 10.06, 8.87], [-9.32, 7.6, 9.02], [-11.2, 5.1, 8.97], [-9.35, 2.55, 9.02], [-9.18, 9.51, 9.01], [-11.18, 7.06, 9.03], [-9.46, 4.41, 8.89], [-11.18, 2.03, 9.07], [-8.41, 5.04, 10.55], [-6.5, 2.62, 10.66], [-8.34, 0.04, 10.62], [-6.55, 7.6, 10.64], [-6.41, 4.52, 10.62], [-8.36, 2.01, 10.62], [-6.6, 9.48, 10.55], [-8.4, 7.12, 10.64], [-11.18, 10.11, 12.2], [-9.28, 7.68, 12.2], [-11.15, 5.11, 12.2], [-9.32, 2.54, 12.2], [-9.19, 9.58, 12.2], [-11.14, 7.07, 12.2], [-9.43, 4.41, 12.2], [-11.18, 2.08, 12.2], [-8.39, 5.05, 13.81], [-6.48, 2.63, 13.81], [-8.35, 0.05, 13.81], [-6.53, 7.6, 13.81], [-6.39, 4.53, 13.81], [-8.35, 2.01, 13.81], [-6.63, 9.47, 13.81], [-8.39, 7.13, 13.81], [-11.18, 10.11, 15.41], [-9.28, 7.68, 15.41], [-11.15, 5.11, 15.41], [-9.32, 2.54, 15.41], [-9.19, 9.58, 15.41], [-11.14, 7.07, 15.41], [-9.43, 4.41, 15.41], [-11.18, 2.08, 15.41], [-8.39, 5.05, 17.01], [-6.48, 2.63, 17.01], [-8.35, 0.05, 17.01], [-6.53, 7.6, 17.01], [-6.39, 4.53, 17.01], [-8.35, 2.01, 17.01], [-6.63, 9.47, 17.01], [-8.39, 7.13, 17.01], [-11.18, 10.11, 18.61], [-9.28, 7.68, 18.61], [-11.15, 5.11, 18.61], [-9.32, 2.54, 18.61], [-9.19, 9.58, 18.61], [-11.14, 7.07, 18.61], [-9.43, 4.41, 18.61], [-11.18, 2.08, 18.61], [-8.4, 5.04, 20.23], [-6.5, 2.62, 20.17], [-8.35, 0.05, 20.19], [-6.53, 7.6, 20.18], [-6.41, 4.53, 20.2], [-8.36, 2.02, 20.2], [-6.63, 9.47, 20.23], [-8.38, 7.12, 20.19], [-11.2, 10.08, 21.86], [-9.29, 7.67, 21.74], [-11.17, 5.11, 21.8], [-9.35, 2.55, 21.76], [-9.21, 9.57, 21.78], [-11.15, 7.07, 21.8], [-9.44, 4.42, 21.89], [-11.2, 2.05, 21.79], [-8.39, 5.04, 23.51], [-6.51, 2.59, 23.33], [-8.39, 0.04, 23.37], [-6.52, 7.61, 23.36], [-6.42, 4.5, 23.37], [-8.36, 1.99, 23.34], [-6.66, 9.47, 23.47], [-8.36, 7.12, 23.35], [-11.28, 0.1, 25.22], [-9.39, 7.75, 24.76], [-11.08, 5.04, 24.91], [-9.37, 2.51, 24.82], [-9.31, 9.6, 24.94], [-11.07, 6.94, 24.86], [-9.35, 4.34, 25.23], [-11.2, 2.13, 24.97], [-2.88, 4.99, 7.2], [-1.11, 2.71, 7.78], [-2.58, 0.13, 7.65], [-1.18, 7.66, 7.68], [-0.95, 4.47, 7.48], [-2.73, 1.93, 7.56], [-1.04, 9.41, 7.28], [-2.81, 6.93, 7.56], [-5.57, 10.06, 8.87], [-3.72, 7.6, 9.02], [-5.61, 5.1, 8.97], [-3.76, 2.55, 9.02], [-3.59, 9.51, 9.01], [-5.59, 7.06, 9.03], [-3.86, 4.41, 8.89], [-5.59, 2.03, 9.07], [-2.82, 5.04, 10.55], [-0.91, 2.62, 10.66], [-2.75, 0.04, 10.62], [-0.96, 7.6, 10.64], [-0.82, 4.52, 10.62], [-2.77, 2.01, 10.62], [-1.01, 9.48, 10.55], [-2.81, 7.12, 10.64], [-5.59, 10.11, 12.2], [-3.69, 7.68, 12.2], [-5.56, 5.11, 12.2], [-3.73, 2.54, 12.2], [-3.59, 9.58, 12.2], [-5.55, 7.07, 12.2], [-3.83, 4.41, 12.2], [-5.59, 2.08, 12.2], [-2.79, 5.05, 13.81], [-0.89, 2.63, 13.81], [-2.76, 0.05, 13.81], [-0.93, 7.6, 13.81], [-0.8, 4.53, 13.81], [-2.76, 2.01, 13.81], [-1.04, 9.47, 13.81], [-2.79, 7.13, 13.81], [-5.59, 10.11, 15.41], [-3.69, 7.68, 15.41], [-5.56, 5.11, 15.41], [-3.73, 2.54, 15.41], [-3.59, 9.58, 15.41], [-5.55, 7.07, 15.41], [-3.83, 4.41, 15.41], [-5.59, 2.08, 15.41], [-2.79, 5.05, 17.01], [-0.89, 2.63, 17.01], [-2.76, 0.05, 17.01], [-0.93, 7.6, 17.01], [-0.8, 4.53, 17.01], [-2.76, 2.01, 17.01], [-1.04, 9.47, 17.01], [-2.79, 7.13, 17.01], [-5.59, 10.11, 18.61], [-3.69, 7.68, 18.61], [-5.56, 5.11, 18.61], [-3.73, 2.54, 18.61], [-3.59, 9.58, 18.61], [-5.55, 7.07, 18.61], [-3.83, 4.41, 18.61], [-5.59, 2.08, 18.61], [-2.79, 5.05, 20.22], [-0.9, 2.62, 20.17], [-2.76, 0.04, 20.19], [-0.94, 7.6, 20.18], [-0.8, 4.52, 20.21], [-2.76, 2.01, 20.2], [-1.03, 9.47, 20.23], [-2.79, 7.12, 20.2], [-5.6, 10.11, 21.82], [-3.69, 7.66, 21.76], [-5.56, 5.11, 21.77], [-3.77, 2.56, 21.74], [-3.62, 9.56, 21.78], [-5.56, 7.06, 21.78], [-3.83, 4.43, 21.87], [-5.61, 2.07, 21.76], [-2.85, 5.01, 23.54], [-0.99, 2.58, 23.29], [-2.8, 0.03, 23.35], [-0.93, 7.55, 23.35], [-0.86, 4.48, 23.37], [-2.82, 1.98, 23.34], [-1.09, 9.42, 23.43], [-2.77, 7.08, 23.36], [-5.68, 10.01, 25.11], [-3.7, 7.71, 24.86], [-5.6, 5.2, 24.91], [-3.85, 2.47, 24.85], [-3.68, 9.6, 24.94], [-5.47, 7.09, 24.87], [-3.98, 4.3, 25.18], [-5.64, 1.93, 24.85], [-14.06, 4.99, 7.2], [-12.29, 2.71, 7.78], [-13.76, 0.13, 7.65], [-12.37, 7.66, 7.68], [-12.13, 4.47, 7.48], [-13.92, 1.93, 7.56], [-12.22, 9.41, 7.28], [-14.0, 6.93, 7.56], [-16.75, 10.06, 8.87], [-14.91, 7.6, 9.02], [-0.02, 5.1, 8.97], [-14.95, 2.55, 9.02], [-14.77, 9.51, 9.01], [-16.77, 7.06, 9.03], [-15.05, 4.41, 8.89], [-16.77, 2.03, 9.07], [-14.0, 5.04, 10.55], [-12.09, 2.62, 10.66], [-13.94, 0.04, 10.62], [-12.14, 7.6, 10.64], [-12.0, 4.52, 10.62], [-13.96, 2.01, 10.62], [-12.2, 9.48, 10.55], [-13.99, 7.12, 10.64], [-16.77, 10.11, 12.2], [-14.87, 7.68, 12.2], [-16.74, 5.11, 12.2], [-14.91, 2.54, 12.2], [-14.78, 9.58, 12.2], [-16.74, 7.07, 12.2], [-15.02, 4.41, 12.2], [-16.77, 2.08, 12.2], [-13.98, 5.05, 13.81], [-12.07, 2.63, 13.81], [-13.94, 0.05, 13.81], [-12.12, 7.6, 13.81], [-11.98, 4.53, 13.81], [-13.94, 2.01, 13.81], [-12.22, 9.47, 13.81], [-13.98, 7.13, 13.81], [-16.77, 10.11, 15.41], [-14.87, 7.68, 15.41], [-16.74, 5.11, 15.41], [-14.91, 2.54, 15.41], [-14.78, 9.58, 15.41], [-16.74, 7.07, 15.41], [-15.02, 4.41, 15.41], [-16.77, 2.08, 15.41], [-13.98, 5.05, 17.01], [-12.07, 2.63, 17.01], [-13.94, 0.05, 17.01], [-12.12, 7.6, 17.01], [-11.98, 4.53, 17.01], [-13.94, 2.01, 17.01], [-12.22, 9.47, 17.01], [-13.98, 7.13, 17.01], [-16.77, 10.11, 18.61], [-14.87, 7.68, 18.61], [-16.74, 5.11, 18.61], [-14.91, 2.54, 18.61], [-14.78, 9.58, 18.61], [-16.74, 7.07, 18.61], [-15.02, 4.41, 18.61], [-16.77, 2.08, 18.61], [-13.99, 5.04, 20.24], [-12.08, 2.62, 20.18], [-13.94, 0.04, 20.19], [-12.12, 7.6, 20.18], [-11.99, 4.52, 20.21], [-13.95, 2.02, 20.21], [-12.21, 9.47, 20.24], [-13.97, 7.11, 20.19], [-16.77, 10.09, 21.82], [-14.87, 7.65, 21.76], [-16.74, 5.09, 21.79], [-14.94, 2.55, 21.75], [-14.77, 9.56, 21.79], [-16.73, 7.05, 21.78], [-15.0, 4.42, 21.94], [-0.01, 2.06, 21.76], [-14.04, 5.03, 23.62], [-12.1, 2.59, 23.35], [-13.97, 0.01, 23.4], [-12.12, 7.6, 23.39], [-12.05, 4.48, 23.4], [-13.96, 1.98, 23.37], [-12.22, 9.48, 23.57], [-13.95, 7.1, 23.36], [-0.15, 10.01, 25.07], [-14.91, 7.71, 24.84], [-0.04, 5.09, 24.93], [-15.19, 2.4, 24.72], [-14.94, 9.57, 24.91], [-16.66, 6.98, 24.88], [-15.15, 4.2, 25.33], [-0.16, 1.91, 24.81], [-2.72, 3.02, 36.0], [-2.3, 5.19, 33.23], [-6.2, 4.08, 29.93], [-3.02, 4.66, 27.28], [-5.12, 0.13, 36.0], [-4.7, 2.31, 33.23], [-8.5, 1.02, 30.29], [-6.12, 2.78, 27.02], [-3.92, 6.63, 36.0], [-3.5, 8.81, 33.23], [-7.13, 7.46, 30.25], [-5.73, 7.21, 27.38], [-8.71, 0.85, 36.0], [-8.29, 3.03, 33.23], [-12.52, 1.86, 30.57], [-10.28, 3.04, 27.58], [-7.51, 7.35, 36.0], [-7.09, 9.53, 33.23], [-10.57, 7.97, 30.49], [-8.58, 9.69, 27.26], [-6.32, 3.74, 36.0], [-5.89, 5.92, 33.23], [-9.76, 4.5, 30.61], [-8.52, 5.63, 27.15], [-12.31, 1.57, 36.0], [-11.89, 3.75, 33.23], [-15.74, 2.53, 30.12], [-13.11, 3.15, 26.69], [-11.11, 8.07, 36.0], [-10.69, 0.14, 33.23], [-14.6, 8.62, 30.2], [-11.54, 10.03, 28.62], [-9.91, 4.46, 36.0], [-9.49, 6.64, 33.23], [-13.23, 5.32, 30.21], [-11.92, 6.97, 27.16], [-15.9, 2.3, 36.0], [-15.48, 4.47, 33.23], [-2.79, 2.74, 30.16], [-0.23, 2.67, 27.13], [-14.7, 8.8, 36.0], [-14.28, 0.86, 33.23], [-1.27, 9.96, 29.92], [-14.53, 9.88, 27.29], [-13.51, 5.18, 36.0], [-13.08, 7.36, 33.23], [-0.45, 5.85, 30.29], [-15.15, 5.78, 27.49], [-1.52, 9.52, 36.0], [-1.1, 1.58, 33.23], [-5.22, 0.23, 29.79], [-2.99, 10.11, 27.22], [-0.32, 5.91, 36.0], [-16.68, 8.08, 33.23], [-3.49, 7.02, 30.18], [-1.09, 7.38, 27.13]], "relaxed_positions_A": [[-8.47, 4.99, 7.2], [-6.7, 2.71, 7.78], [-8.17, 0.13, 7.65], [-6.78, 7.66, 7.68], [-6.54, 4.47, 7.48], [-8.33, 1.93, 7.56], [-6.63, 9.41, 7.28], [-8.4, 6.93, 7.56], [-11.16, 10.06, 8.87], [-9.32, 7.6, 9.02], [-11.2, 5.1, 8.97], [-9.35, 2.55, 9.02], [-9.18, 9.51, 9.01], [-11.18, 7.06, 9.03], [-9.46, 4.41, 8.89], [-11.18, 2.03, 9.07], [-8.41, 5.04, 10.55], [-6.5, 2.62, 10.66], [-8.34, 0.04, 10.62], [-6.55, 7.6, 10.64], [-6.41, 4.52, 10.62], [-8.36, 2.01, 10.62], [-6.6, 9.48, 10.55], [-8.4, 7.12, 10.64], [-11.18, 10.11, 12.2], [-9.28, 7.68, 12.2], [-11.15, 5.11, 12.2], [-9.32, 2.54, 12.2], [-9.19, 9.58, 12.2], [-11.14, 7.07, 12.2], [-9.43, 4.41, 12.2], [-11.18, 2.08, 12.2], [-8.39, 5.05, 13.81], [-6.48, 2.63, 13.81], [-8.35, 0.05, 13.81], [-6.53, 7.6, 13.81], [-6.39, 4.53, 13.81], [-8.35, 2.01, 13.81], [-6.63, 9.47, 13.81], [-8.39, 7.13, 13.81], [-11.18, 10.11, 15.41], [-9.28, 7.68, 15.41], [-11.15, 5.11, 15.41], [-9.32, 2.54, 15.41], [-9.19, 9.58, 15.41], [-11.14, 7.07, 15.41], [-9.43, 4.41, 15.41], [-11.18, 2.08, 15.41], [-8.39, 5.05, 17.01], [-6.48, 2.63, 17.01], [-8.35, 0.05, 17.01], [-6.53, 7.6, 17.01], [-6.39, 4.53, 17.01], [-8.35, 2.01, 17.01], [-6.63, 9.47, 17.01], [-8.39, 7.13, 17.01], [-11.18, 10.11, 18.61], [-9.28, 7.68, 18.61], [-11.15, 5.11, 18.61], [-9.32, 2.54, 18.61], [-9.19, 9.58, 18.61], [-11.14, 7.07, 18.61], [-9.43, 4.41, 18.61], [-11.18, 2.08, 18.61], [-8.41, 5.02, 20.26], [-6.5, 2.62, 20.18], [-8.36, 0.05, 20.2], [-6.54, 7.6, 20.19], [-6.41, 4.53, 20.19], [-8.36, 2.02, 20.19], [-6.63, 9.48, 20.22], [-8.39, 7.1, 20.18], [-11.22, 10.05, 21.89], [-9.3, 7.64, 21.75], [-11.18, 5.1, 21.82], [-9.37, 2.54, 21.76], [-9.22, 9.55, 21.75], [-11.17, 7.06, 21.79], [-9.45, 4.41, 21.91], [-11.21, 2.02, 21.78], [-8.44, 5.03, 23.59], [-6.53, 2.58, 23.3], [-8.41, 0.01, 23.35], [-6.55, 7.58, 23.35], [-6.46, 4.5, 23.35], [-8.35, 1.96, 23.27], [-6.68, 9.44, 23.43], [-8.38, 7.08, 23.31], [-11.31, 0.05, 25.22], [-9.36, 7.69, 24.81], [-11.15, 4.9, 24.97], [-9.28, 2.4, 24.82], [-9.35, 9.55, 24.88], [-11.06, 6.84, 24.86], [-9.35, 4.25, 25.32], [-11.13, 2.06, 24.92], [-2.88, 4.99, 7.2], [-1.11, 2.71, 7.78], [-2.58, 0.13, 7.65], [-1.18, 7.66, 7.68], [-0.95, 4.47, 7.48], [-2.73, 1.93, 7.56], [-1.04, 9.41, 7.28], [-2.81, 6.93, 7.56], [-5.57, 10.06, 8.87], [-3.72, 7.6, 9.02], [-5.61, 5.1, 8.97], [-3.76, 2.55, 9.02], [-3.59, 9.51, 9.01], [-5.59, 7.06, 9.03], [-3.86, 4.41, 8.89], [-5.59, 2.03, 9.07], [-2.82, 5.04, 10.55], [-0.91, 2.62, 10.66], [-2.75, 0.04, 10.62], [-0.96, 7.6, 10.64], [-0.82, 4.52, 10.62], [-2.77, 2.01, 10.62], [-1.01, 9.48, 10.55], [-2.81, 7.12, 10.64], [-5.59, 10.11, 12.2], [-3.69, 7.68, 12.2], [-5.56, 5.11, 12.2], [-3.73, 2.54, 12.2], [-3.59, 9.58, 12.2], [-5.55, 7.07, 12.2], [-3.83, 4.41, 12.2], [-5.59, 2.08, 12.2], [-2.79, 5.05, 13.81], [-0.89, 2.63, 13.81], [-2.76, 0.05, 13.81], [-0.93, 7.6, 13.81], [-0.8, 4.53, 13.81], [-2.76, 2.01, 13.81], [-1.04, 9.47, 13.81], [-2.79, 7.13, 13.81], [-5.59, 10.11, 15.41], [-3.69, 7.68, 15.41], [-5.56, 5.11, 15.41], [-3.73, 2.54, 15.41], [-3.59, 9.58, 15.41], [-5.55, 7.07, 15.41], [-3.83, 4.41, 15.41], [-5.59, 2.08, 15.41], [-2.79, 5.05, 17.01], [-0.89, 2.63, 17.01], [-2.76, 0.05, 17.01], [-0.93, 7.6, 17.01], [-0.8, 4.53, 17.01], [-2.76, 2.01, 17.01], [-1.04, 9.47, 17.01], [-2.79, 7.13, 17.01], [-5.59, 10.11, 18.61], [-3.69, 7.68, 18.61], [-5.56, 5.11, 18.61], [-3.73, 2.54, 18.61], [-3.59, 9.58, 18.61], [-5.55, 7.07, 18.61], [-3.83, 4.41, 18.61], [-5.59, 2.08, 18.61], [-2.79, 5.03, 20.24], [-0.89, 2.62, 20.2], [-2.76, 0.05, 20.2], [-0.93, 7.6, 20.2], [-0.79, 4.52, 20.21], [-2.76, 2.02, 20.2], [-1.02, 9.48, 20.24], [-2.78, 7.11, 20.19], [-5.61, 10.1, 21.84], [-3.7, 7.65, 21.77], [-5.57, 5.11, 21.78], [-3.77, 2.57, 21.76], [-3.62, 9.55, 21.77], [-5.56, 7.06, 21.77], [-3.83, 4.44, 21.88], [-5.6, 2.06, 21.74], [-2.85, 5.01, 23.58], [-0.97, 2.57, 23.35], [-2.82, 0.05, 23.36], [-0.94, 7.56, 23.39], [-0.86, 4.48, 23.37], [-2.83, 1.99, 23.34], [-1.11, 9.43, 23.45], [-2.79, 7.08, 23.36], [-5.74, 9.99, 25.1], [-3.74, 7.72, 24.85], [-5.65, 5.17, 24.91], [-3.91, 2.44, 24.85], [-3.72, 9.62, 24.93], [-5.5, 7.07, 24.85], [-4.02, 4.29, 25.14], [-5.71, 1.91, 24.83], [-14.06, 4.99, 7.2], [-12.29, 2.71, 7.78], [-13.76, 0.13, 7.65], [-12.37, 7.66, 7.68], [-12.13, 4.47, 7.48], [-13.92, 1.93, 7.56], [-12.22, 9.41, 7.28], [-14.0, 6.93, 7.56], [-16.75, 10.06, 8.87], [-14.91, 7.6, 9.02], [-0.02, 5.1, 8.97], [-14.95, 2.55, 9.02], [-14.77, 9.51, 9.01], [-16.77, 7.06, 9.03], [-15.05, 4.41, 8.89], [-16.77, 2.03, 9.07], [-14.0, 5.04, 10.55], [-12.09, 2.62, 10.66], [-13.94, 0.04, 10.62], [-12.14, 7.6, 10.64], [-12.0, 4.52, 10.62], [-13.96, 2.01, 10.62], [-12.2, 9.48, 10.55], [-13.99, 7.12, 10.64], [-16.77, 10.11, 12.2], [-14.87, 7.68, 12.2], [-16.74, 5.11, 12.2], [-14.91, 2.54, 12.2], [-14.78, 9.58, 12.2], [-16.74, 7.07, 12.2], [-15.02, 4.41, 12.2], [-16.77, 2.08, 12.2], [-13.98, 5.05, 13.81], [-12.07, 2.63, 13.81], [-13.94, 0.05, 13.81], [-12.12, 7.6, 13.81], [-11.98, 4.53, 13.81], [-13.94, 2.01, 13.81], [-12.22, 9.47, 13.81], [-13.98, 7.13, 13.81], [-16.77, 10.11, 15.41], [-14.87, 7.68, 15.41], [-16.74, 5.11, 15.41], [-14.91, 2.54, 15.41], [-14.78, 9.58, 15.41], [-16.74, 7.07, 15.41], [-15.02, 4.41, 15.41], [-16.77, 2.08, 15.41], [-13.98, 5.05, 17.01], [-12.07, 2.63, 17.01], [-13.94, 0.05, 17.01], [-12.12, 7.6, 17.01], [-11.98, 4.53, 17.01], [-13.94, 2.01, 17.01], [-12.22, 9.47, 17.01], [-13.98, 7.13, 17.01], [-16.77, 10.11, 18.61], [-14.87, 7.68, 18.61], [-16.74, 5.11, 18.61], [-14.91, 2.54, 18.61], [-14.78, 9.58, 18.61], [-16.74, 7.07, 18.61], [-15.02, 4.41, 18.61], [-16.77, 2.08, 18.61], [-14.0, 5.02, 20.28], [-12.08, 2.61, 20.2], [-13.94, 0.05, 20.21], [-12.13, 7.6, 20.2], [-11.99, 4.52, 20.21], [-13.96, 2.03, 20.21], [-12.22, 9.48, 20.23], [-13.98, 7.09, 20.18], [-16.77, 10.08, 21.87], [-14.86, 7.64, 21.78], [-16.74, 5.1, 21.82], [-14.94, 2.56, 21.81], [-14.78, 9.55, 21.78], [-16.74, 7.06, 21.8], [-15.0, 4.43, 21.97], [-0.01, 2.05, 21.78], [-14.03, 5.0, 23.72], [-12.1, 2.56, 23.38], [-13.99, 0.01, 23.4], [-12.13, 7.54, 23.42], [-12.06, 4.45, 23.38], [-13.97, 1.97, 23.39], [-12.26, 9.43, 23.56], [-13.97, 7.06, 23.35], [-0.21, 9.98, 25.14], [-14.89, 7.71, 24.88], [-0.09, 5.09, 24.96], [-15.11, 2.33, 24.87], [-15.0, 9.59, 24.89], [-16.7, 7.01, 24.96], [-15.19, 4.23, 25.43], [-0.14, 1.9, 24.87], [-2.47, 2.94, 35.95], [-2.05, 5.12, 33.18], [-5.99, 4.05, 30.04], [-3.25, 4.34, 27.26], [-4.87, 0.05, 35.95], [-4.45, 2.23, 33.18], [-8.54, 0.97, 30.27], [-6.54, 2.71, 26.9], [-3.67, 6.55, 35.95], [-3.25, 8.73, 33.18], [-7.23, 7.42, 30.48], [-5.72, 7.14, 27.29], [-8.46, 0.78, 35.95], [-8.04, 2.95, 33.18], [-12.32, 1.88, 30.52], [-10.43, 2.69, 27.34], [-7.26, 7.28, 35.95], [-6.84, 9.45, 33.18], [-10.55, 7.71, 30.42], [-8.53, 9.61, 27.11], [-6.07, 3.66, 35.95], [-5.64, 5.84, 33.18], [-9.61, 4.31, 30.36], [-8.85, 5.68, 27.2], [-12.06, 1.5, 35.95], [-11.64, 3.67, 33.18], [-15.6, 2.32, 30.24], [-13.41, 3.42, 27.09], [-10.86, 8.0, 35.95], [-10.44, 0.06, 33.18], [-14.35, 8.55, 30.38], [-11.52, 9.85, 28.64], [-9.66, 4.39, 35.95], [-9.24, 6.56, 33.18], [-13.18, 5.24, 30.15], [-12.12, 6.97, 26.99], [-15.65, 2.22, 35.95], [-15.23, 4.4, 33.18], [-2.56, 2.71, 30.34], [-0.18, 2.8, 27.09], [-14.45, 8.72, 35.95], [-14.03, 0.79, 33.18], [-0.89, 9.56, 29.75], [-14.47, 9.99, 27.17], [-13.26, 5.11, 35.95], [-12.83, 7.29, 33.18], [-0.25, 5.73, 30.26], [-15.32, 6.11, 27.42], [-1.27, 9.44, 35.95], [-0.85, 1.51, 33.18], [-5.2, 0.17, 29.85], [-3.14, 10.35, 27.12], [-0.08, 5.83, 35.95], [-16.43, 8.01, 33.18], [-3.54, 6.9, 30.19], [-1.44, 7.21, 27.04]], "largest_force_eV_per_A": 0.086}, "notes_on_the_results": {"warnings": ["The joined cell has rearranged, moving an atom of Pm in Pm by 3.1 Å, and another search could end elsewhere.", "In the joined cell, through much of the slab of Pm, some distances between neighbours have changed by about 0.4 Å beyond any strain, so it may no longer have the structure that is named."]}, "run_times": ["structure search with the learned potential PET-MAD and D3 (344 atoms): 1,307 s on 16 vCPUs (AMD EPYC).", "r²SCAN+rVV10 potentials and edges of a bulk crystal in our DFT code (8 atoms): 4 s on 16 vCPUs (AMD EPYC).", "HSE06 band edges of a bulk crystal in our DFT code (8 atoms): 8 s on 16 vCPUs (AMD EPYC).", "r²SCAN+rVV10 relaxation of a slab in our DFT code, 3 runs (288 to 344 atoms): 757 to 3,715 s each on 16 vCPUs (Intel Xeon).", "r²SCAN+rVV10 single point of a slab in our DFT code (344 atoms): 548 s on 60 vCPUs (Intel Xeon).", "r²SCAN+rVV10 single point of a slab in our DFT code, 2 runs (56 to 288 atoms): 97 to 223 s each on 16 vCPUs (Intel Xeon).", "r²SCAN+rVV10 relaxation of a slab in our DFT code (56 atoms): 631 s on 16 vCPUs (Intel Xeon)."]}